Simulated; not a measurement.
{"formula": "Ba3Pt3Ga8", "space_group": "Immm", "property": "orbital make-up of the electronic states", "method": {"name": "r²SCAN, with Löwdin's projections of the states", "program": "our DFT code", "known_error": "In our tests on 61 crystals, our DFT code and VASP agreed within 0.05 eV on a centre and 1 point on a share nine times in ten, but another choice of orbitals often changes a share by 10 to 60% of itself, and typically moves a centre by 0.1 eV, or by 0.3 for an early metal's d and 0.7 for a metal's p."}, "notes": ["Our DFT code projects the states on free atoms' orbitals, made orthogonal by Löwdin's method, and our own script averages over energy, so counts and shares are approximate.", "A shell's centre is the mean energy of the middle 80% of its filled states, over all its element's atoms, and its marks are the means around their 10% and 90% points. Its count includes its share of the bonds, so a formally empty shell has one too.", "Energies are from the Fermi level, and states are counted down to −12 eV, or −17 for Ba 5p, Ga 4s and Ga 4p. A shell may have gaps between its marks, so its centre is a mean and needn't be a level. Weight in a distant band can pull a mark far out, and the centre too.", "Densities of states are of both spins, and are converged to about 5%, except beside narrow peaks and in dips. Those at the Fermi level are averaged over about 0.1 eV, so beside a steep edge they take in its tail.", "The rest of the states lies in shells that aren't named, such as most elements' outer s, or in no orbital, as between the atoms. Most metals' empty p shells aren't projected on, so their neighbours' counts and shares take in part of that weight.", "The empty d shell of Ba is projected on for the shares, and not for the counts.", "The d shell of Ba is wide enough to take in part of the neighbours' states, so its weight at the Fermi level can be too high.", "These states are calculated without spin–orbit coupling, which would split Ba 5p and Pt 5d."], "caution": "The crystal's structure or ground state is in some doubt; see the notes after the results.", "structure": {"cell": {"a": 4.411, "b": 11.445, "c": 12.597}, "sites": [["Ba", "2a", 0, 0, 0], ["Ba", "4i", 0, 0, 0.3215], ["Pt", "2d", 0.5, 0, 0.5], ["Pt", "4h", 0, 0.2556, 0.5], ["Ga", "8l", 0, 0.2962, 0.1054], ["Ga", "8l", 0, 0.3275, 0.3132]], "relaxed_in": "r²SCAN", "starting_structure": "a guess, made by putting other elements into a known structure and scaling its cell"}, "values": {"filled_shells": {"Ba 5p": {"electrons_per_atom": 5.9, "centre_eV": -13.62, "lower_mark_eV": -14.2, "upper_mark_eV": -12.3}, "Pt 5d": {"electrons_per_atom": 9.1, "centre_eV": -3.3, "lower_mark_eV": -5.0, "upper_mark_eV": -1.9}, "Ga 4s": {"electrons_per_atom": 1.2, "centre_eV": -6.33, "lower_mark_eV": -9.3, "upper_mark_eV": -1.8}, "Ga 4p": {"electrons_per_atom": 2.3, "centre_eV": -3.22, "lower_mark_eV": -8.5, "upper_mark_eV": -0.6}}, "states_at_the_fermi_level_per_eV_per_atom": 0.26, "mean_states_per_eV_per_atom_in_ranges_from_the_fermi_level": {"−1.5 to 0 eV": 0.46, "−0.3 to 0 eV": 0.29, "0 to 0.3 eV": 0.28, "0 to 1.5 eV": 0.41}, "shares_at_the_fermi_level_percent": {"Ga 4p": 51, "Ba 5d": 21, "Pt 5d": 12, "Ga 4s": 9, "the rest": 8}, "states_at_the_fermi_level_per_eV_per_atom_of_its_element": {"Ba 5d": 0.26, "Pt 5d": 0.14, "Ga 4s": 0.041, "Ga 4p": 0.23}}, "ground_state": {"method": "r²SCAN", "program": "our DFT code", "energy_above_hull_meV_per_atom": 83, "magnetic_order": "none"}, "notes_on_the_results": {"notes": ["Within 1.5 eV of the Fermi level the density of states, per eV and atom and averaged over about 0.1 eV, is highest (0.76) at +1.35 eV. Within 1.5 eV of the Fermi level it is lowest (0.26) at −0.05 eV.", "The remaining notes are on the crystal's structure and ground state.", "The crystal's relaxation moved far from the starting structure."]}, "run_times": {"this_property": ["Our DFT code, r²SCAN single point with density of states, 2 runs (14 atoms, 9×9×9 k-mesh, 16×16×16 k-mesh for the density of states): 2.4 to 2.6 min each on 16 vCPUs (AMD EPYC).", "Of these, the runs added for the analysis of the shells (methods run: r²SCAN) used 38 vCPU-minutes.", "Of these, the runs added for the analysis of the Fermi level (methods run: r²SCAN) used 42 vCPU-minutes.", "A calculation may also rest on runs that weren't added for it."]}}